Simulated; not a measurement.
{"formula": "Rb2VS3", "space_group": "C2/m", "property": "orbital make-up of the electronic states", "method": {"name": "r²SCAN+rVV10, with Löwdin's projections of the states", "program": "our DFT code", "known_error": "In our tests on 61 crystals, our DFT code and VASP agreed within 0.05 eV on a centre and 1 point on a share nine times in ten, but another choice of orbitals often changes a share by 10 to 60% of itself, and typically moves a centre by 0.1 eV, or by 0.3 for an early metal's d and 0.7 for a metal's p."}, "notes": ["Our DFT code projects the states on free atoms' orbitals, made orthogonal by Löwdin's method, and our own script averages over energy, so counts and shares are approximate.", "A shell's centre is the mean energy of the middle 80% of its filled states, over all its element's atoms, and its marks are the means around their 10% and 90% points. Its count includes its share of the bonds, so a formally empty shell has one too.", "Energies are from the valence-band top, and states are counted down to −17 eV. A shell may have gaps between its marks, so its centre is a mean and needn't be a level. Weight in a distant band can pull a mark far out, and the centre too.", "The shares of the highest filled and the lowest empty state are means over any states that are degenerate with them. Those within 0.3 eV can differ, since a flatter band nearby can outweigh that state.", "The rest of the states lies in shells that aren't named, such as most elements' outer s, or in no orbital, as between the atoms. Most metals' empty p shells aren't projected on, so their neighbours' counts and shares take in part of that weight.", "These states are calculated without spin–orbit coupling, which would split Rb 4p."], "caution": "The crystal's structure or ground state is in some doubt; see the notes after the results.", "structure": {"cell": {"a": 13.144, "b": 6.922, "c": 9.516, "beta": 125.24}, "sites": [["Rb", "4i", 0.0833, 0, 0.3583], ["Rb", "4i", 0.2946, 0, 0.1832], ["V", "4i", 0.3931, 0, 0.8341], ["S", "4g", 0, 0.2472, 0], ["S", "4i", 0.2086, 0, 0.7755], ["S", "4i", 0.3935, 0, 0.609]], "relaxed_in": "r²SCAN+rVV10", "starting_structure": "a guess, made by putting other elements into another crystal's structure, and relaxing or resizing it with learned potentials"}, "values": {"filled_shells": {"Rb 4p": {"electrons_per_atom": 6.0, "centre_eV": -11.15, "lower_mark_eV": -11.5, "upper_mark_eV": -10.9}, "V 3d": {"electrons_per_atom": 3.8, "centre_eV": -2.71, "lower_mark_eV": null, "upper_mark_eV": -0.1}, "S 3p": {"electrons_per_atom": 4.8, "centre_eV": -2.81, "lower_mark_eV": -4.0, "upper_mark_eV": -1.6}}, "shares_within_0.3_eV_of_the_valence_band_top_percent": {"V 3d": 81, "S 3p": 11, "the rest": 8}, "shares_within_0.3_eV_of_the_conduction_band_bottom_percent": {"V 3d": 73, "S 3p": 21, "the rest": 5}, "shares_of_the_highest_filled_state_percent": {"V 3d": 81, "S 3p": 12, "the rest": 8}, "shares_of_the_lowest_empty_state_percent": {"V 3d": 72, "S 3p": 20, "the rest": 8}}, "ground_state": {"method": "r²SCAN+rVV10", "program": "our DFT code", "energy_above_hull_meV_per_atom": 3, "magnetic_order": "none"}, "notes_on_the_results": {"notes": ["Part of V 3d lies far down, among the s bands, which pull its lower mark down to −5.8 eV, so that isn't given as a value.", "The highest energy at which Rb 4p holds most of the states is −10.79 eV, and the next band begins 6.05 eV above that.", "The remaining notes are on the crystal's structure and ground state.", "The crystal's relaxation began in space group P-1 with 12 atoms in the primitive cell, and ended within 0.03 Å of the higher symmetry of space group C2/m.", "At its size, the gap in r²SCAN+rVV10 is typically 20 to 40% too narrow, by our tests, and can be under half the real one."]}, "run_times": {"this_property": ["Our DFT code, r²SCAN+rVV10 single point with density of states (12 atoms, 100 k-points, 630-point k-mesh for the density of states): 94 s on 16 vCPUs (Intel Xeon)."]}}